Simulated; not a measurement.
{"formula": "SnV3S6", "space_group": "P6_322", "property": "Bader charges", "method": {"name": "r²SCAN, with Bader's analysis of the density", "program": "our DFT code", "known_error": "In our tests on over 100 crystals, our DFT code's and VASP's mean charges of an element differed by 0.01 e in the median, and by about 0.3 e at most, in perchlorates, where our DFT code's match a calculation with all the electrons."}, "notes": ["A Bader charge is not an oxidation state: in a salt it's usually smaller, and in an alloy it also counts how the atoms share the space.", "Our own script averages the atoms' charges, and gives any maximum of the density on a bond between two like atoms of a non-metal or metalloid to those atoms.", "Electrons between the atoms, as in an electride, count as an atom's unless the density has a maximum there.", "The values leave out spin–orbit coupling.", "The remaining notes are on the crystal's structure and ground state.", "Without a U, r²SCAN can turn an insulating sulfide or selenide with moments into a metal, as r²SCAN did GaV₄S₈ in our tests, though most such metals had no gap in HSE06 either.", "r²SCAN can give a metal moments that are too large, or that the real one lacks, and can choose the wrong order."], "caution": "The crystal's structure or ground state is in some doubt; see the notes after the results.", "structure": {"cell": {"a": 5.619, "c": 14.255}, "sites": [["Sn", "2c", "1/3", "2/3", 0.25], ["V", "2a", 0, 0, 0], ["V", "4f", "1/3", "2/3", 0.5007], ["S", "12i", -0.0001, 0.333, 0.3984]], "relaxed_in": "r²SCAN", "starting_structure": "a guess, made by putting other elements into another crystal's structure, and relaxing or resizing it with learned potentials"}, "values": {"mean_charges_e": {"Sn": 1.19, "V": 1.46, "S": -0.93}, "mean_basin_volumes_Å3": {"Sn": 24.3, "V": 9.2, "S": 23.6}}, "ground_state": {"method": "r²SCAN", "program": "our DFT code", "energy_above_hull_meV_per_atom": 77, "magnetic_order": "antiferromagnetic"}, "notes_on_the_results": {"notes": ["The remaining notes are on the crystal's structure and ground state.", "In its magnetic order, a distortion strains the crystal by up to 0.4% and shifts atoms by up to 0.02 Å, which is averaged out in the structure that is given."]}, "run_times": {"this_property": ["Our DFT code, r²SCAN single point with Bader charges (40 atoms, 200 k-points, spin-polarised): 6.8 min on 16 vCPUs (AMD EPYC)."]}}